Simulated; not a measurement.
{"series": "Adsorption of the compounds M(NMe2)4 on Si(111), with one CH₃ on each top Si atom", "what_changes": "the central atom M", "about": "These values are gathered from the members' own records, and the series may have further members that aren't given here. A pair of members is compared in the methods that have both. The methods disagree on it if two put it in opposite orders, each by more than any stated margin, and it's otherwise too close to tell if one is within that margin. Signs are counted likewise. A percentage is null where the mean size is within the margin. Agreement between methods doesn't show that they're right.", "quantities": [{"quantity": "adsorption energy, in eV", "methods_and_checks": ["Plane-wave PAW DFT, with one adsorbate in a periodic slab's cell. A learned potential proposed the poses, r²SCAN+rVV10 relaxed the best, and the other functionals took its lowest structure, which they relaxed again on metals and left as it was elsewhere, so another form may be lower in them. Each value is for the lowest structure found in which the adsorbate stays whole, counted from the clean slab and the free adsorbate, and is negative for binding. A member that reacted in every start, or in effect in its lowest structure, is missing. Reactions weren't searched for and no barrier was calculated, so a member with no remark on a lower product may be only metastable too. Members can also differ in their cell, as each one's coverage shows, and unlike surfaces in their slab's thickness and in how fully they're ended."], "members": [{"member": "Ti(NMe2)4", "note": "0.9 per nm²; no bond to the surface; its class is unchecked against measurements", "r²SCAN+rVV10": -0.54, "rev-vdW-DF2": -0.49, "RPBE-D3": -0.52, "HSE06-D3": -0.57, "ωB97M-V": -0.62}, {"member": "Zr(NMe2)4", "note": "0.9 per nm²; no bond to the surface; its class is unchecked against measurements", "r²SCAN+rVV10": -0.59, "rev-vdW-DF2": -0.5, "RPBE-D3": -0.54, "HSE06-D3": -0.61, "ωB97M-V": -0.67}, {"member": "Sn(NMe2)4", "note": "0.9 per nm²; no bond to the surface; its class is unchecked against measurements", "r²SCAN+rVV10": -0.55, "rev-vdW-DF2": -0.49, "RPBE-D3": -0.51, "HSE06-D3": -0.55, "ωB97M-V": -0.61}], "agreement": {"margin": 0.05, "all methods": {"on_each_member's_sign": {"agree": 3, "disagree": 0}, "on_each_pair's_order": {"agree": 0, "disagree": 0, "too_close_to_tell": 3}}, "rev-vdW-DF2 against r²SCAN+rVV10": {"on_each_member's_sign": {"agree": 3, "disagree": 0}, "on_each_pair's_order": {"agree": 0, "disagree": 0, "too_close_to_tell": 3}, "mean_difference": 0.0667, "mean_absolute_difference_as_percent_of_the_mean_size": 11.9, "mean_absolute_difference_in_changes_between_members_as_percent_of_their_mean_size": null}, "RPBE-D3 against r²SCAN+rVV10": {"on_each_member's_sign": {"agree": 3, "disagree": 0}, "on_each_pair's_order": {"agree": 0, "disagree": 0, "too_close_to_tell": 3}, "mean_difference": 0.0367, "mean_absolute_difference_as_percent_of_the_mean_size": 6.5, "mean_absolute_difference_in_changes_between_members_as_percent_of_their_mean_size": null}, "HSE06-D3 against r²SCAN+rVV10": {"on_each_member's_sign": {"agree": 3, "disagree": 0}, "on_each_pair's_order": {"agree": 0, "disagree": 0, "too_close_to_tell": 3}, "mean_difference": -0.0167, "mean_absolute_difference_as_percent_of_the_mean_size": 3.0, "mean_absolute_difference_in_changes_between_members_as_percent_of_their_mean_size": null}, "ωB97M-V against r²SCAN+rVV10": {"on_each_member's_sign": {"agree": 3, "disagree": 0}, "on_each_pair's_order": {"agree": 0, "disagree": 0, "too_close_to_tell": 3}, "mean_difference": -0.0733, "mean_absolute_difference_as_percent_of_the_mean_size": 13.1, "mean_absolute_difference_in_changes_between_members_as_percent_of_their_mean_size": null}}}]}